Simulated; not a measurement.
{"series": "Single impacts of Ar at 50 eV on bare MgO(100), along the normal", "what_changes": "the aim", "about": "These values are gathered from the members' own records, and the series may have further members that aren't given here. A pair of members is compared in the methods that have both. The methods disagree on it if two put it in opposite orders, each by more than any stated margin, and it's otherwise too close to tell if one is within that margin. Signs are counted likewise. A percentage is null where the mean size is within the margin. Agreement between methods doesn't show that they're right.", "quantities": [{"quantity": "the share of its energy that the projectile takes away, in %", "methods_and_checks": ["Each value is from one trajectory of a neutral atom into a slab at rest, by Born–Oppenheimer dynamics in VASP in the functional that is named. It hasn't been checked against measurements. The periodic cells are small, which can change what leaves and the damage. Such cells were tested against much larger ones with Ar, on a learned potential. Where either cell lost an atom off its top, both lost as many in about 70%. The counts of broken bonds differed by 28% of their mean. Bonds are judged by distance."], "members": [{"member": "a point 0.1 Å from the highest Mg atom", "note": "In r²SCAN: The Ar is reflected, and keeps 3.07 eV (6.1% of its energy). Nothing else leaves within 326 fs. No bond is left broken or new.", "r²SCAN": 6.1}, {"member": "a point 0.1 Å from the highest atom, which is O", "note": "In r²SCAN: The Ar is reflected, and keeps 4.76 eV (9.5% of its energy). Nothing else leaves within 380 fs. No bond is left broken or new.", "r²SCAN": 9.5, "PBEsol": 11.6, "RPBE": 14.4}, {"member": "a point 0.1 Å from the middle of the widest gap between the top atoms", "note": "In r²SCAN: The Ar hasn't left by the end, when it's 0.2 Å above the host's top, with 0.4 eV of kinetic energy. Once relaxed it lies 0.4 Å above the host's top, 2.39 Å from the nearest Mg. Nothing leaves within 525 fs. Once relaxed, atoms of the slab that have moved by over 1 Å: 2 Mg and 1 O (the deepest began level with the host's top). The furthest move is 2.96 Å. Bonds between its remaining atoms that are broken: 6 Mg–O. New ones: none. Its own record lists a doubt.", "PBEsol": 0.0, "RPBE": 0.3}, {"member": "point 1 of an evenly scattered sequence", "note": "In r²SCAN: The Ar is reflected, and keeps 7.72 eV (15.4% of its energy). Nothing else leaves within 385 fs. No bond is left broken or new. Its own record lists a doubt.", "r²SCAN": 15.4}, {"member": "point 2 of an evenly scattered sequence", "note": "In r²SCAN: The Ar is reflected, and keeps 1.47 eV (2.9% of its energy). Knocked off the top: Mg. Once relaxed, atoms of the slab that have moved by over 1 Å: 2 O (the deepest began 2.1 Å beneath the host's top), of which 2 took a like atom's place. The furthest move is 2.96 Å. Bonds between its remaining atoms that are broken: 8 Mg–O. New ones: 6 Mg–O and 1 O–O (1.43 to 2.09 Å).", "r²SCAN": 2.9}]}, {"quantity": "the projectile's greatest depth beneath the host's highest atom, in Å", "methods_and_checks": ["Each value is from one trajectory of a neutral atom into a slab at rest, by Born–Oppenheimer dynamics in VASP in the functional that is named. It hasn't been checked against measurements."], "members": [{"member": "a point 0.1 Å from the highest Mg atom", "r²SCAN": -0.6}, {"member": "a point 0.1 Å from the highest atom, which is O", "r²SCAN": 0.25, "PBEsol": 0.63, "RPBE": 0.53}, {"member": "a point 0.1 Å from the middle of the widest gap between the top atoms", "note": "Its own record lists a doubt.", "r²SCAN": 2.29, "PBEsol": 3.1, "RPBE": 1.92}, {"member": "point 1 of an evenly scattered sequence", "note": "Its own record lists a doubt.", "r²SCAN": 1.1}, {"member": "point 2 of an evenly scattered sequence", "r²SCAN": 1.23}], "agreement": {"margin": 0.1, "all methods": {"on_each_member's_sign": {"agree": 2, "disagree": 0}, "on_each_pair's_order": {"agree": 1, "disagree": 0}}, "PBEsol against r²SCAN": {"on_each_member's_sign": {"agree": 2, "disagree": 0}, "on_each_pair's_order": {"agree": 1, "disagree": 0}, "mean_difference": 0.595, "mean_absolute_difference_as_percent_of_the_mean_size": 46.9, "mean_absolute_difference_in_changes_between_members_as_percent_of_their_mean_size": 21.1}, "RPBE against r²SCAN": {"on_each_member's_sign": {"agree": 2, "disagree": 0}, "on_each_pair's_order": {"agree": 1, "disagree": 0}, "mean_difference": -0.045, "mean_absolute_difference_as_percent_of_the_mean_size": 25.6, "mean_absolute_difference_in_changes_between_members_as_percent_of_their_mean_size": 31.9}}}, {"quantity": "the greatest kinetic energy of any of the slab's atoms, in eV", "methods_and_checks": ["Each value is from one trajectory of a neutral atom into a slab at rest, by Born–Oppenheimer dynamics in VASP in the functional that is named. It hasn't been checked against measurements."], "members": [{"member": "a point 0.1 Å from the highest Mg atom", "r²SCAN": 29.97}, {"member": "a point 0.1 Å from the highest atom, which is O", "r²SCAN": 19.32, "PBEsol": 20.05, "RPBE": 20.8}, {"member": "a point 0.1 Å from the middle of the widest gap between the top atoms", "note": "Its own record lists a doubt.", "r²SCAN": 6.07, "PBEsol": 6.01, "RPBE": 6.1}, {"member": "point 1 of an evenly scattered sequence", "note": "Its own record lists a doubt.", "r²SCAN": 12.73}, {"member": "point 2 of an evenly scattered sequence", "r²SCAN": 13.0}], "agreement": {"margin": 0.2, "all methods": {"on_each_member's_sign": {"agree": 2, "disagree": 0}, "on_each_pair's_order": {"agree": 1, "disagree": 0}}, "PBEsol against r²SCAN": {"on_each_member's_sign": {"agree": 2, "disagree": 0}, "on_each_pair's_order": {"agree": 1, "disagree": 0}, "mean_difference": 0.335, "mean_absolute_difference_as_percent_of_the_mean_size": 3.1, "mean_absolute_difference_in_changes_between_members_as_percent_of_their_mean_size": 6.0}, "RPBE against r²SCAN": {"on_each_member's_sign": {"agree": 2, "disagree": 0}, "on_each_pair's_order": {"agree": 1, "disagree": 0}, "mean_difference": 0.755, "mean_absolute_difference_as_percent_of_the_mean_size": 5.9, "mean_absolute_difference_in_changes_between_members_as_percent_of_their_mean_size": 10.9}}}, {"quantity": "the potential energy at the step with the greatest force on the projectile, in eV", "methods_and_checks": ["Single points in VASP on structures from one r²SCAN trajectory for each member, counted from the slab at rest and the projectile far away. All the methods share those structures, and what an impact leaves is partly chance, so their agreement doesn't make a jump between members a trend. No such energy has been checked against a measurement."], "members": [{"member": "a point 0.1 Å from the highest Mg atom", "r²SCAN": 21.69, "r²SCAN+rVV10": 21.52, "PBEsol": 20.87, "RPBE": 22.26}, {"member": "a point 0.1 Å from the highest atom, which is O", "r²SCAN": 17.8, "r²SCAN+rVV10": 17.6, "PBEsol": 16.79, "RPBE": 18.19}, {"member": "a point 0.1 Å from the middle of the widest gap between the top atoms", "note": "Its own record lists a doubt.", "r²SCAN": 18.96, "r²SCAN+rVV10": 18.77, "PBEsol": 17.95, "RPBE": 19.64}, {"member": "point 1 of an evenly scattered sequence", "note": "Its own record lists a doubt.", "r²SCAN": 19.43, "r²SCAN+rVV10": 19.25, "PBEsol": 18.46, "RPBE": 20.06}, {"member": "point 2 of an evenly scattered sequence", "r²SCAN": 16.57, "r²SCAN+rVV10": 16.38, "PBEsol": 15.7, "RPBE": 17.12}], "agreement": {"margin": 0.2, "all methods": {"on_each_member's_sign": {"agree": 5, "disagree": 0}, "on_each_pair's_order": {"agree": 10, "disagree": 0}}, "r²SCAN+rVV10 against r²SCAN": {"on_each_member's_sign": {"agree": 5, "disagree": 0}, "on_each_pair's_order": {"agree": 10, "disagree": 0}, "mean_difference": -0.186, "mean_absolute_difference_as_percent_of_the_mean_size": 1.0, "mean_absolute_difference_in_changes_between_members_as_percent_of_their_mean_size": 0.6}, "PBEsol against r²SCAN": {"on_each_member's_sign": {"agree": 5, "disagree": 0}, "on_each_pair's_order": {"agree": 10, "disagree": 0}, "mean_difference": -0.936, "mean_absolute_difference_as_percent_of_the_mean_size": 5.0, "mean_absolute_difference_in_changes_between_members_as_percent_of_their_mean_size": 4.4}, "RPBE against r²SCAN": {"on_each_member's_sign": {"agree": 5, "disagree": 0}, "on_each_pair's_order": {"agree": 10, "disagree": 0}, "mean_difference": 0.564, "mean_absolute_difference_as_percent_of_the_mean_size": 3.0, "mean_absolute_difference_in_changes_between_members_as_percent_of_their_mean_size": 5.6}}}, {"quantity": "the lasting energy of the relaxed slab and of all that left it, in eV", "methods_and_checks": ["Single points in VASP on structures from one r²SCAN trajectory for each member, counted from the slab at rest and the projectile far away. All the methods share those structures, and what an impact leaves is partly chance, so their agreement doesn't make a jump between members a trend. No such energy has been checked against a measurement. The periodic cells are small, which can change what leaves and the damage. Such cells were tested against much larger ones with Ar, on a learned potential. Where either cell lost an atom off its top, both lost as many in about 70%. The counts of broken bonds differed by 28% of their mean. Bonds are judged by distance."], "members": [{"member": "a point 0.1 Å from the highest Mg atom", "note": "No bond is left broken or new."}, {"member": "a point 0.1 Å from the highest atom, which is O", "note": "No bond is left broken or new."}, {"member": "a point 0.1 Å from the middle of the widest gap between the top atoms", "note": "Its own record lists a doubt.", "r²SCAN": 7.33, "r²SCAN+rVV10": 7.35, "PBEsol": 7.12, "RPBE": 6.38}, {"member": "point 1 of an evenly scattered sequence", "note": "No bond is left broken or new. Its own record lists a doubt."}, {"member": "point 2 of an evenly scattered sequence", "r²SCAN": 13.44, "r²SCAN+rVV10": 13.74, "PBEsol": 12.73, "RPBE": 11.1}], "agreement": {"margin": 0.3, "all methods": {"on_each_member's_sign": {"agree": 2, "disagree": 0}, "on_each_pair's_order": {"agree": 1, "disagree": 0}}, "r²SCAN+rVV10 against r²SCAN": {"on_each_member's_sign": {"agree": 2, "disagree": 0}, "on_each_pair's_order": {"agree": 1, "disagree": 0}, "mean_difference": 0.16, "mean_absolute_difference_as_percent_of_the_mean_size": 1.5, "mean_absolute_difference_in_changes_between_members_as_percent_of_their_mean_size": 4.6}, "PBEsol against r²SCAN": {"on_each_member's_sign": {"agree": 2, "disagree": 0}, "on_each_pair's_order": {"agree": 1, "disagree": 0}, "mean_difference": -0.46, "mean_absolute_difference_as_percent_of_the_mean_size": 4.4, "mean_absolute_difference_in_changes_between_members_as_percent_of_their_mean_size": 8.2}, "RPBE against r²SCAN": {"on_each_member's_sign": {"agree": 2, "disagree": 0}, "on_each_pair's_order": {"agree": 1, "disagree": 0}, "mean_difference": -1.65, "mean_absolute_difference_as_percent_of_the_mean_size": 15.8, "mean_absolute_difference_in_changes_between_members_as_percent_of_their_mean_size": 22.7}}}]}